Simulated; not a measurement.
{"formula": "AuAlSe2", "space_group": "Ibam", "property": "Bader charges", "method": {"name": "r²SCAN+rVV10, with Bader's analysis of the density", "program": "our DFT code", "known_error": "In our tests on over 100 crystals, our DFT code's and VASP's mean charges of an element differed by 0.01 e in the median, and by about 0.3 e at most, in perchlorates, where our DFT code's match a calculation with all the electrons."}, "notes": ["A Bader charge is not an oxidation state: in a salt it's usually smaller, and in an alloy it also counts how the atoms share the space.", "Our own script averages the atoms' charges, and gives any maximum of the density on a bond between two like atoms of a non-metal or metalloid to those atoms.", "The values leave out spin–orbit coupling.", "The remaining notes are on the crystal's structure and ground state.", "The gap in r²SCAN+rVV10 is typically 20 to 30% too narrow, by our tests.", "With spin–orbit coupling a gap in r²SCAN+rVV10 is usually too narrow, so it needn't be nearer the real one than the gap without."], "caution": "The crystal's structure or ground state is in some doubt; see the notes after the results.", "values": {"mean_charges_e": {"Au": 0.02, "Al": 2.22, "Se": -1.12}, "mean_basin_volumes_Å3": {"Au": 25.8, "Al": 6.2, "Se": 32.0}}, "structure": {"cell": {"a": 6.598, "b": 9.407, "c": 6.189}, "sites": [["Au", "4c", 0, 0, 0], ["Al", "4b", 0.5, 0, 0.25], ["Se", "8j", 0.1911, 0.3551, 0]], "relaxed_in": "r²SCAN+rVV10", "starting_structure": "a guess, made by putting other elements into another crystal's structure, and relaxing or resizing it with learned potentials"}, "ground_state": {"method": "r²SCAN+rVV10", "program": "our DFT code", "energy_above_hull_meV_per_atom": 1, "magnetic_order": "none"}, "notes_on_the_results": {"notes": ["The remaining notes are on the crystal's structure and ground state.", "Only estimates put some other structures of this formula higher, so one may still be lower. They rest partly on a stored DFT result in our DFT code's r²SCAN+D4, shifted by a fit to the scale of our DFT code's r²SCAN+rVV10, and partly on a structure that a learned potential relaxed, and DFT didn't."]}, "run_times": {"this_property": ["Our DFT code, r²SCAN+rVV10 single point with Bader charges (8 atoms, 192 k-points): 27 s on 4 vCPUs (AMD EPYC)."]}}